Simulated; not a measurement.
{"formula": "Ba5P3H", "space_group": "P6_3/mcm", "property": "effective masses", "method": {"name": "r²SCAN+rVV10 without spin–orbit coupling or phonons, as the bare bands' conductivity masses, averaged over each edge's carriers at 300 K", "program": "The DFT code and BoltzTraP2 26.3.1", "known_error": "In our tests against HSE06 with spin–orbit coupling, r²SCAN's mean masses were 8% off for the electrons of 12 semiconductors and 13% off for the holes of nine, which were mostly too light."}, "notes": ["A carrier's mass is the harmonic mean over directions.", "The distance to the next band is the least at one k-point, among the states within 0.1 eV of the edge."], "caution": "The crystal's structure or ground state is in some doubt; see the notes after the results.", "values": {"electron_mass_mₑ": 0.55, "electron_masses_by_direction_mₑ": {"in the ab plane": 0.93, "along c": 0.3}, "electron_density_of_states_mass_mₑ": 0.89, "effective_density_of_conduction_states_at_300_K_per_cm3": 2.1e+19, "conduction_bottom_at": "Γ", "distance_to_the_next_conduction_band_eV": 0.0, "hole_mass_mₑ": 0.36, "hole_masses_by_direction_mₑ": {"in the ab plane": 0.51, "along c": 0.23}, "hole_density_of_states_mass_mₑ": 0.36, "effective_density_of_valence_states_at_300_K_per_cm3": 5.5e+18, "valence_top_at": "Γ", "distance_to_the_next_valence_band_eV": 0.33}, "structure": {"cell": {"a": 9.232, "c": 7.419}, "sites": [["Ba", "4d", "1/3", "2/3", 0], ["Ba", "6g", 0.2522, 0, 0.25], ["P", "6g", 0.6062, 0, 0.25], ["H", "2b", 0, 0, 0]], "relaxed_in": "r²SCAN+rVV10", "starting_structure": "a guess, made by putting other elements into another crystal's structure, and relaxing or resizing it with learned potentials"}, "ground_state": {"method": "r²SCAN+rVV10", "program": "dft", "energy_above_hull_meV_per_atom": 0, "magnetic_order": "none"}, "notes_on_the_results": {"notes": ["The remaining notes are on the crystal's structure and ground state.", "At its size, the gap in r²SCAN+rVV10 is typically 20 to 40% too narrow, by our tests, and can be under half the real one."]}, "run_times": {"this_property": ["r²SCAN+rVV10 single point with band energies, 6 runs (18 atoms, 80 k-points): from 8 s (bands at 20 k-points) to 31 s (bands at 320 k-points) on 16 vCPUs (AMD EPYC), summing to 90 s.", "BoltzTraP2, band interpolation and Boltzmann transport (18 atoms, 6 bands, 234 irreducible k-points): 6 s on 4 vCPUs (AMD EPYC).", "Together these used 24 vCPU-minutes."]}}